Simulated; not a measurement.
{"film": "amorphous In–Ga–Zn oxide (In:Ga:Zn = 3:1:2)", "defect": "one H in an oxygen vacancy", "series": "Single H atoms in oxygen vacancies in amorphous In–Ga–Zn oxide (In:Ga:Zn = 3:1:2), from site to site", "method": "Plane-wave PAW DFT in our DFT code, at the one k-point (¼, ¼, ¼) and at the film's own fixed lattice. r²SCAN found the structures, with the middle of a smooth cutoff at 330 eV in the searches and then at 540 eV. HSE06, DD-PBE0 and HISS are single points at those structures, at 510 eV. DD-PBE0 has 1/ε∞ = 0.26 of exact exchange, by the film's calculated ε∞, and HISS is a double range-separated hybrid. An even number of electrons was relaxed without spin, and then tested for a lower magnetic state in r²SCAN, but in the hybrids only at saddles with a narrow gap. \"HSE06, relaxed\" is no single point, but has each structure converged again in HSE06. At each charge DFT relaxed starting structures about the site, and for a full shell that stayed there a learned potential proposed more. The lowest form at the site was taken, which needn't be the lowest in the cell. Where hops were searched, it then settled, step by step, into any lower minimum that it reaches with its electrons kept, either over less than 0.2 eV or, if that minimum is no hop away, by a way no higher than its lowest hop. Values are for the settled form unless they say otherwise. Only forms with the H on metal were searched, and a hydroxyl beside trapped electrons may lie lower. Further electrons count as the defect's if a metal within 4.2 Å of the H has a good share of them, so their trap may be a new bond beside it. Some starts at −1 moved metals or an O by 1 to 3 Å to make room for one, and how fast such a form arises is unknown. The learned potential followed up only the first round of those starts, and only where that gave a new or lower form. A hop moves an O or H by over 1.5 Å to another site, or changes what an H is bonded to. It keeps any trapped electrons at every minimum and saddle on its way, and in r²SCAN has a barrier back of at least 0.15 eV. Its barrier is r²SCAN's highest saddle over the start, with no zero-point energy or correction for images. Where it has several, those within 0.1 eV of that one were tested too, and some lower ones, as where its prefactor is large. Its rate adds the waiting time over any of them that lengthens the wait by a quarter or more in some method. An untested one may still be the slowest. A rate is along that one way, and counts no time in any minimum but the start. A hop's end may fall further. A single hop may be undone, so these aren't the activation energies of diffusion. Climbing-image nudged elastic bands (NEBs) ran towards the likeliest neighbouring minima. A saddle was sought at each hump, and any that converged was relaxed down both sides, until saddles, or NEBs with no hump, joined the two ends, or a few rounds had run. The lowest hops found are given, with each sort of end in turn. Rates are from harmonic transition-state theory with quantum modes and no thermal expansion, times Skodje and Truhlar's tunnelling factor for a parabolic barrier. A prefactor is one saddle's rate divided by exp(−barrier/kT), so it includes the zero-point energy, which the barrier leaves out. Every method's rate has r²SCAN's prefactor, in which any other mode within 15 cm⁻¹ of zero counts as 15. The modes are the whole cell's, at the lower cutoff. Structures and charges are r²SCAN's. In, Ga and Zn count as bonded to O within 2.65, 2.35 and 2.5 Å, and to H within 2.45, 2.2 and 2.25. A bond to O is broken or made if it passes that by 0.15 Å on both sides. Coordinates are in Å from the O, the vacant site, the H or the middle of two H.", "film's_making": "The film is modelled by 7 cubic, periodic and stoichiometric cells of 168 atoms, with no surface and no hydrogen of their own. A learned potential cooled each from a melt, at 10 K/ps from 1,900 to 700 K, at no pressure. 1 more of this film's cells was dropped for beginning to crystallise. r²SCAN relaxed the cells to zero pressure, though a cube keeps a shear stress of about 1 GPa, and aged them: it put a vacancy (neutral, and +2) or a proton at each O, or a hydride beside each metal atom, relaxed, undid that and relaxed again, and kept any form that was over 0.04 eV lower with no O–O or metal–metal bond. A wider search can still find lower ones. A sputtered or ALD film isn't made so, and its structure may differ.", "known_errors": "At 34 sites r²SCAN's search was repeated with twice the effort and another seed. Of their 50 lowest barriers, 37 stayed within 0.05 eV. The rest moved by a median of 24%, and three several-fold, mostly as the defect began in another form. At the full cutoff and with opposite finite differences, 12 hops' r²SCAN prefactors moved by 0.08 of a decade (root mean square; 20%), but the harmonic approximation itself wasn't tested. Converged again in cells eight times as large, in r²SCAN at the lower cutoff, 61 barriers moved by 0.10 eV (root mean square; 12% of their mean), and most where the defect rearranges the film widely. Nine more had saddles whose filled level lay over r²SCAN's conduction edge or within 0.3 eV of it, and at least four of those ionised. Even with their electrons kept at the defect, the nine fell by 25% on average (17% in HSE06 at those structures), and two by over 75%. At the same structures, 31 r²SCAN barriers differed in VASP by 0.05 eV (root mean square; 6%). Against the RPA at the same structures, 36 barriers of defects with H were on average 12% lower in r²SCAN, and 7 to 8% in HSE06 and DD-PBE0, while HISS's scattered by 12%. For 24 of bare vacancies, the root mean square difference was 5% in HSE06 and DD-PBE0, 10% in r²SCAN and 14% in HISS.", "lab_check": "We found no measured barrier or rate that is known to be this defect's, so these values are unchecked. Models of films' anneals and transistors' drift that were built on like calculations have missed their tests against measurements.", "cell": {"atoms": "In36 Ga12 Zn24 O96", "side_Å": 12.93, "film's_density_g/cm³": 6.19}, "site": "cell 4, site 103 (In3Zn), an O that was chosen at random, apart from its cell's others", "charges": [{"charge": "+1", "start": {"vacant_O_site_in_the_perfect_film": {"its_metals_(and_how_many_O_each_has)": "Zn at 2.02 Å (4 O), In at 2.14 Å (6 O), In at 2.22 Å (6 O), In at 2.26 Å (6 O)", "Bader_charge_e": -1.3, "electron's_potential_energy_over_the_mean_at_O_eV": 0.55}, "hydrogen_is": "H on metal", "hydrogen": [{"nearest_O_Å": 2.626, "its_metals": "Zn at 1.91 Å (3 O), In at 1.94 Å (5 O)", "Bader_charge_e": -0.5}]}, "search": "36 relaxations at neighbouring places, 11 NEBs and 10 saddles", "ionising": "It can give electrons to the conduction band, as it becomes a hydroxyl. In r²SCAN the lowest such way found has its top 1.34 eV over the start. That is only an upper bound, and has no rate, since the band lies well over its true edge at this k-point. That way is lower than any hop that was found at this charge, so in r²SCAN it would probably ionise first.", "hops": [{"hop": "H moves among the metals", "saddles_on_the_way": 1, "H_moves_Å": [4.2], "film's_change": {"furthest_move": "Zn by 0.80 Å", "move_over_0.5_Å": "3 Zn, 1 O and 1 In", "bonds_broken": "1 In–O and 3 Zn–O", "bonds_made": "1 In–O and 2 Zn–O"}, "saddle": {"its_unstable_mode_moves_most": "H", "hydrogen": [{"nearest_O_Å": 2.403, "its_metals": "Zn at 1.57 Å (3 O), In at 2.44 Å (5 O)", "Bader_charge_e": -0.37}], "atoms_within_3.5_Å_of_the_moving_H_xyz": "H 0.00 0.00 0.00; Zn 0.01 -0.52 -1.48; O 1.24 0.83 1.89; In 1.88 1.55 -0.05; O -2.45 0.26 -0.17; O 1.61 0.56 -1.93; In 1.86 -1.15 1.83; O 0.89 -2.67 0.65; O -1.63 0.38 2.57; Zn -2.66 -1.21 1.05; O 3.03 -0.94 0.11; O -1.47 -0.88 -2.76; In -2.46 2.07 0.69; Ga -0.13 1.57 2.90; O 0.88 -2.11 -2.52; O -0.92 2.85 1.71", "imaginary_wavenumber_cm⁻¹": 172}, "end": {"hydrogen_is": "H on metal", "hydrogen": [{"nearest_O_Å": 2.547, "its_metals": "Zn at 1.95 Å (4 O), In at 1.97 Å (5 O), Zn at 2.01 Å (4 O)", "Bader_charge_e": -0.47}]}, "end_over_the_start_eV": {"r²SCAN": 0.49, "HSE06": 0.45, "DD-PBE0": 0.45, "HISS": 0.47, "HSE06, relaxed": 0.45}, "barrier_eV": {"r²SCAN": 1.39, "HSE06": 1.45, "DD-PBE0": 1.46, "HISS": 1.54, "HSE06, relaxed": 1.46}, "barrier's_range_across_methods": {"eV": 0.15, "percent_of_their_mean": 10}, "zero-point_change_eV": 0.0, "rates": {"100 °C": {"prefactor_THz": 7.4, "log10_of_the_rate_per_second": {"r²SCAN": -5.9, "HSE06": -6.8, "DD-PBE0": -6.8, "HISS": -7.9, "HSE06, relaxed": -6.9}, "range_in_decades": 2.0, "H's_rate_over_D's": 1.0}, "250 °C": {"prefactor_THz": 8.7, "log10_of_the_rate_per_second": {"r²SCAN": -0.4, "HSE06": -1.1, "DD-PBE0": -1.1, "HISS": -1.9, "HSE06, relaxed": -1.1}, "range_in_decades": 1.4, "H's_rate_over_D's": 1.0}, "400 °C": {"prefactor_THz": 9.5, "log10_of_the_rate_per_second": {"r²SCAN": 2.6, "HSE06": 2.1, "DD-PBE0": 2.1, "HISS": 1.5, "HSE06, relaxed": 2.0}, "range_in_decades": 1.1, "H's_rate_over_D's": 1.1}}}, {"hop": "H moves among the metals", "saddles_on_the_way": 2, "H_moves_Å": [5.3], "film's_change": {"furthest_move": "O by 1.63 Å", "move_over_0.5_Å": "2 O, 3 Zn and 1 In", "bonds_broken": "2 In–O, 1 Ga–O and 3 Zn–O", "bonds_made": "2 In–O and 3 Zn–O"}, "saddle": {"its_unstable_mode_moves_most": "H", "hydrogen": [{"nearest_O_Å": 2.148, "its_metals": "In at 1.80 Å (4 O), In at 1.94 Å (5 O), In at 2.24 Å (5 O)", "Bader_charge_e": -0.41}], "atoms_within_3.5_Å_of_the_moving_H_xyz": "H 0.00 0.00 0.00; In 0.96 0.53 1.42; In -0.01 -1.72 -0.89; O -1.81 -0.65 -0.96; In -1.64 1.39 -0.65; O 0.27 2.25 0.18; O 1.61 -1.51 0.77; O 0.81 0.66 -2.44; O -0.78 0.60 2.59; In 1.67 2.45 -1.38; O -0.59 -3.26 0.62; O 1.79 -2.21 -1.87; Zn 0.67 -2.66 2.05", "imaginary_wavenumber_cm⁻¹": 158}, "end": {"hydrogen_is": "H on metal", "hydrogen": [{"nearest_O_Å": 2.517, "its_metals": "Zn at 1.77 Å (3 O), In at 1.81 Å (4 O)", "Bader_charge_e": -0.43}]}, "end_over_the_start_eV": {"r²SCAN": 0.23, "HSE06": 0.18, "DD-PBE0": 0.18, "HISS": 0.1, "HSE06, relaxed": 0.19}, "barrier_eV": {"r²SCAN": 1.67, "HSE06": 1.73, "DD-PBE0": 1.74, "HISS": 1.95, "HSE06, relaxed": 1.73}, "barrier's_range_across_methods": {"eV": 0.28, "percent_of_their_mean": 16}, "zero-point_change_eV": -0.01, "rates": {"100 °C": {"prefactor_THz": 56.0, "log10_of_the_rate_per_second": {"r²SCAN": -8.8, "HSE06": -9.6, "DD-PBE0": -9.8, "HISS": -12.6, "HSE06, relaxed": -9.6}, "range_in_decades": 3.8, "H's_rate_over_D's": 0.8}, "250 °C": {"prefactor_THz": 66.0, "log10_of_the_rate_per_second": {"r²SCAN": -2.3, "HSE06": -2.8, "DD-PBE0": -3.0, "HISS": -5.0, "HSE06, relaxed": -2.8}, "range_in_decades": 2.7, "H's_rate_over_D's": 0.9}, "400 °C": {"prefactor_THz": 72.0, "log10_of_the_rate_per_second": {"r²SCAN": 1.3, "HSE06": 0.9, "DD-PBE0": 0.8, "HISS": -0.7, "HSE06, relaxed": 0.9}, "range_in_decades": 2.1, "H's_rate_over_D's": 1.0}}}, {"hop": "from H on metal to a hydroxyl", "saddles_on_the_way": 1, "H_moves_Å": [3.2], "film's_change": {"furthest_move": "In by 0.80 Å", "move_over_0.5_Å": "1 In", "bonds_broken": "1 In–O", "bonds_made": "1 In–O"}, "saddle": {"its_unstable_mode_moves_most": "H", "hydrogen": [{"nearest_O_Å": 1.476, "its_metals": "In at 1.72 Å (3 O), In at 2.16 Å (5 O)", "Bader_charge_e": -0.06}], "atoms_within_3.5_Å_of_the_moving_H_xyz": "H 0.00 0.00 0.00; O -1.35 0.22 0.56; In 0.96 0.53 -1.33; In -0.32 -1.17 1.79; O -0.55 -1.50 -2.41; O 1.10 -0.14 2.80; O -0.61 1.52 -2.54; O 0.10 -2.94 0.76; O 2.00 2.23 -0.69; In -3.03 -0.38 -0.54; In -1.76 2.38 1.06; O 0.15 2.63 1.99", "imaginary_wavenumber_cm⁻¹": 1004}, "end": {"hydrogen_is": "a hydroxyl", "hydrogen": [{"nearest_O_Å": 1.003, "next_O_Å": 1.75, "between_those_O_Å": 2.74, "nearest_O's_metals": "In at 2.20 Å (5 O), In at 2.24 Å (4 O), In at 2.55 Å (6 O), In at 2.62 Å (4 O)", "Bader_charge_e": 0.6}], "trapped_electrons": {"of_the_highest_filled_level": "In with 4 O has 28% (and gains 0.91 e), In with 4 O has 6% (and gains 0.16 e)", "closest_of_those_metals": "In–In at 2.96 Å, against 3.19 in the perfect film"}}, "end_over_the_start_eV": {"r²SCAN": 0.85, "HSE06": 0.83, "DD-PBE0": 0.86, "HISS": 1.12, "HSE06, relaxed": 0.78}, "barrier_eV": {"r²SCAN": 2.05, "HSE06": 2.05, "DD-PBE0": 2.08, "HISS": 2.28, "HSE06, relaxed": 2.06}, "barrier's_range_across_methods": {"eV": 0.23, "percent_of_their_mean": 11}, "zero-point_change_eV": -0.06, "rates": {"100 °C": {"prefactor_THz": 930.0, "log10_of_the_rate_per_second": {"r²SCAN": -12.7, "HSE06": -12.8, "DD-PBE0": -13.1, "HISS": -15.8, "HSE06, relaxed": -12.8}, "range_in_decades": 3.1, "H's_rate_over_D's": 1.9}, "250 °C": {"prefactor_THz": 590.0, "log10_of_the_rate_per_second": {"r²SCAN": -5.0, "HSE06": -5.0, "DD-PBE0": -5.3, "HISS": -7.2, "HSE06, relaxed": -5.0}, "range_in_decades": 2.2, "H's_rate_over_D's": 1.6}, "400 °C": {"prefactor_THz": 510.0, "log10_of_the_rate_per_second": {"r²SCAN": -0.6, "HSE06": -0.7, "DD-PBE0": -0.9, "HISS": -2.4, "HSE06, relaxed": -0.7}, "range_in_decades": 1.7, "H's_rate_over_D's": 1.5}}}]}], "note_on_the_runs": "A run of rough relaxations has up to four, with the time of all and the steps of the longest.", "run_times": ["rough r²SCAN relaxations of a search, in our DFT code, 9 runs (168 atoms): 361 to 645 s each on 8 vCPUs (AMD EPYC).", "rough r²SCAN bands, with their saddles and descents, in our DFT code, 11 runs (168 atoms): 476 to 2,539 s each on 8 vCPUs (AMD EPYC, Intel Xeon).", "r²SCAN saddle search and single point, in our DFT code, 4 runs (168 atoms): 246 to 365 s each on 8 vCPUs (AMD EPYC).", "single points in HSE06, DD-PBE0, HISS, with the search for lower states, in our DFT code, 6 runs (168 atoms): 39 to 123 s each on one H200.", "HSE06 saddle search and single point, in our DFT code (168 atoms): 30 s on one H100.", "r²SCAN relaxation and single point, in our DFT code, 3 runs (168 atoms): 214 to 243 s each on 8 vCPUs (AMD EPYC).", "HSE06 relaxation and single point, in our DFT code (168 atoms): 30 s on one H100.", "the whole cell's rough r²SCAN force constants, by finite differences, in our DFT code, 4 runs (168 atoms): 163 to 220 s each on one H200.", "HSE06 saddle search and single point, in our DFT code, 2 runs (168 atoms): 34 to 39 s each on one H200.", "HSE06 relaxation and single point, in our DFT code, 2 runs (168 atoms): 25 to 30 s each on one H200."]}